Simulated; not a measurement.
{"subject": "Diffusion of C along the Σ13 (510)[001] symmetric tilt boundary of Mo (bcc)", "series": ["Solutes and the host's own atoms diffusing along the Σ13 (510)[001] symmetric tilt boundary of Mo (bcc), in which the moving element changes", "Diffusion of C along grain boundaries of Mo (bcc), in which the boundary changes", "Diffusion of C along the Σ13 (510)[001] symmetric tilt boundary of metals, in which the host changes"], "method": "Plane-wave PAW r²SCAN, at a cutoff of 450 eV, with no spin–orbit coupling, zero-point energy, tunnelling or entropy. The periodic cell has 126 sites and one defect, 9.3 Å from its images. Its size is fixed, as are the atoms at its second boundary, 13.2 Å away. The perfect crystal's cell has 128 sites, and meshes that are about as dense. A learned potential proposed the defect's forms and the hops between them, some of several atoms at once, within about 4.5 Å of the boundary. An optimiser of ours then relaxed on r²SCAN's forces the forms that might be lowest, and the forms and saddles of the lowest routes, aiming at 0.03 eV/Å, on 6 k-points and with a Gaussian smearing of 0.25 eV. Those runs had no spin. Hops in which atoms pass from site to site in a ring round the cell were left out. Each relaxed hop was traced from end to end, in steps that move no atom by more than about 1 Å, so a short one may have no points but its ends and its top. No frequencies were calculated. Each energy is a single point on 30 k-points, with a search for lower electronic states, extrapolated from a smearing of 0.15 eV. There the program solves a few k-points and interpolates to the rest, and the search's trials take a coarser mesh. The other methods are such single points on r²SCAN's deciding structures, on 30 k-points, scaled to their own volume of Mo: PBEsol (390 eV, lengths × 0.9932) and RPBE (390 eV, lengths × 1.008). Lengths, charges and moments are r²SCAN's. A route is a chain of hops that carries C on without end, at least partly along the named direction, and its migration barrier is its highest point over that defect's lowest form. Each activation energy counts from the lowest state in its own cell, so where the boundary binds the mover it can have a higher one than the crystal and still carry more. An activation energy adds the cost of forming that defect from the lowest state of C in the same cell, with the host's atoms taken from or given to the perfect crystal. C was made to travel only as an interstitial.", "known_errors": "In random cases without a gap, a second search, twice as hard and on another potential, changed the easiest direction's value by 0.03 eV on average (2% of the mean value), and by over 0.1 eV in 4 of 32, and the other direction's by 0.02 eV on average (1% of the mean value), and by over 0.1 eV in 3 of 32. In tests, mostly of metals' grain boundaries, a new search in a cell of about twice the area changed the easiest direction's value by 0.15 eV on average (8% of the mean value), and by over 0.1 eV in 7 of 12, and the other direction's by 0.13 eV on average (6% of the mean value), and by over 0.1 eV in 3 of 11. One ordered boundary or interface at 0 K isn't a real one, which is more disordered and has many routes.", "lab_check": "This sort missed its lab check, of activation energies in metals. Differences between guests in one metal were off by 0.41 eV, or 148% of their measured size. Differences between metals' self-diffusion were off by 0.50 eV, or 54% of their measured size. Most guests' measurements are of the triple product, which includes segregation, and were compared with the route's top over the guest in the perfect crystal. The median of three of our higher-energy boundaries stood for a polycrystal. Each was taken in its easiest direction, though a real polycrystal needs the harder ones too.", "clean_boundary": {"method": "r²SCAN", "crystal": "bcc", "sigma": 13, "disorientation_deg": 22.62, "energy_J_m2": 1.951, "excess_volume_A": 0.21, "work_of_separation_J_m2": 4.9, "roomiest_hole_radius_A": 2.31, "roomiest_hole_radius_in_the_bulk_A": 1.76, "repeat_in_coincidence_cells": 1, "found_by": "A search of 3,068 trials on interatomic potentials, ranked by the learned PET-MAD, varied the grains' slide, the boundary's number of atoms and its repeat, at the crystal's composition. r²SCAN relaxed the lowest candidates, and this is the lowest of those that ended soundly, or the simplest that ties with it."}, "in_the_perfect_crystal": [{"defect": "C on a site", "searched": {"PET-MAD": {"starts": 5, "forms": 1}, "r²SCAN": {"forms": 1}}, "forms": [{"form": "A", "C": {"neighbours_A": {"Mo": [2.12, 2.12, 2.12, 2.12, 2.12]}, "next_atom_beyond_those_A": 3.42, "Voronoi_volume_A3": 13.0, "from_the_nearest_Mo_site_A": 1.31, "Bader_charge_e": -1.35}, "over_the_lowest_form_eV": {"r²SCAN": 0.0}}], "lowest_form_over_the_lowest_state_of_C_here_eV": {"r²SCAN": 1.39, "PBEsol": 1.29, "RPBE": 1.24}}, {"defect": "C as an interstitial", "searched": {"PET-MAD": {"starts": 18, "forms": 1, "paths": 9}, "r²SCAN": {"forms": 1, "paths": 1}}, "forms": [{"form": "A", "C": {"neighbours_A": {"Mo": [1.94, 1.94, 2.18, 2.18, 2.18, 2.18]}, "next_atom_beyond_those_A": 3.54, "Voronoi_volume_A3": 9.2, "Bader_charge_e": -1.55}, "over_the_lowest_form_eV": {"r²SCAN": 0.0}}], "lowest_form_over_the_lowest_state_of_C_here_eV": {"r²SCAN": 0.0, "PBEsol": 0.0, "RPBE": 0.0}, "main_hops": [{"hop": 1, "between_forms": ["A", "A"], "atoms_that_move_A": [["C", 1.58]], "C_at_the_top": {"neighbours_A": {"Mo": [1.98, 1.99, 1.99, 1.99]}, "next_atom_beyond_those_A": 2.82, "Voronoi_volume_A3": 10.2, "Bader_charge_e": -1.39}, "top_over_its_two_ends_eV": {"r²SCAN": [1.32, 1.32]}, "top_over_the_lowest_form_eV": {"r²SCAN": 1.32}}], "lowest_route_in_any_direction": {"hops_in_a_repeat": 2, "repeat_A": 3.15, "highest_hop": 1, "migration_barrier_eV": {"r²SCAN": 1.32, "PBEsol": 1.33, "RPBE": 1.24}}}], "at_the_boundary": [{"defect": "C on a site", "searched": {"PET-MAD": {"starts": 24, "forms": 9}, "r²SCAN": {"forms": 3}}, "forms": [{"form": "A", "C": {"height_A": 1.32, "neighbours_A": {"Mo": [2.09, 2.15, 2.15, 2.15, 2.19, 2.28]}, "next_atom_beyond_those_A": 3.31, "Voronoi_volume_A3": 10.9, "from_the_nearest_Mo_site_A": 1.19, "Bader_charge_e": -1.49}, "host_atoms_well_off_their_sites": 1, "over_the_lowest_form_eV": {"r²SCAN": 0.0}}, {"form": "B", "C": {"height_A": 1.33, "neighbours_A": {"Mo": [2.11, 2.12, 2.14, 2.15, 2.2, 2.45]}, "next_atom_beyond_those_A": 3.29, "Voronoi_volume_A3": 11.4, "from_the_nearest_Mo_site_A": 1.19, "Bader_charge_e": -1.44}, "host_atoms_well_off_their_sites": 1, "over_the_lowest_form_eV": {"r²SCAN": 0.09}}], "lowest_form_over_the_lowest_state_of_C_here_eV": {"r²SCAN": 1.83, "PBEsol": 1.8, "RPBE": 1.58}}, {"defect": "C as an interstitial", "searched": {"PET-MAD": {"starts": 104, "forms": 23, "paths": 112}, "r²SCAN": {"forms": 6, "paths": 7}}, "forms": [{"form": "A", "C": {"height_A": 0.0, "neighbours_A": {"Mo": [2.22, 2.22, 2.32, 2.32, 2.39, 2.39, 2.39, 2.4]}, "next_atom_beyond_those_A": 3.24, "Voronoi_volume_A3": 10.6, "Bader_charge_e": -1.51}, "over_the_lowest_form_eV": {"r²SCAN": 0.0}}, {"form": "B", "C": {"height_A": 1.65, "neighbours_A": {"Mo": [2.04, 2.09, 2.15, 2.16, 2.17, 2.17]}, "next_atom_beyond_those_A": 3.34, "Voronoi_volume_A3": 9.8, "Bader_charge_e": -1.58}, "over_the_lowest_form_eV": {"r²SCAN": 0.73}}, {"form": "C", "C": {"height_A": 0.67, "neighbours_A": {"Mo": [1.93, 1.99, 2.16, 2.16, 2.21]}, "next_atom_beyond_those_A": 3.38, "Voronoi_volume_A3": 11.9, "Bader_charge_e": -1.38}, "over_the_lowest_form_eV": {"r²SCAN": 1.31}}, {"form": "D", "C": {"height_A": 1.48, "neighbours_A": {"Mo": [2.04, 2.07, 2.09, 2.13, 2.15, 2.17]}, "next_atom_beyond_those_A": 3.2, "Voronoi_volume_A3": 9.4, "Bader_charge_e": -1.53}, "over_the_lowest_form_eV": {"r²SCAN": 1.55}}, {"form": "E", "C": {"height_A": 3.1, "neighbours_A": {"Mo": [1.99, 2.0, 2.16, 2.17, 2.18, 2.18]}, "next_atom_beyond_those_A": 3.44, "Voronoi_volume_A3": 9.5, "Bader_charge_e": -1.54}, "over_the_lowest_form_eV": {"r²SCAN": 1.97}}, {"form": "F", "C": {"height_A": 1.61, "neighbours_A": {"Mo": [1.96, 1.96, 2.1, 2.15, 2.29, 2.34]}, "next_atom_beyond_those_A": 3.4, "Voronoi_volume_A3": 9.7, "Bader_charge_e": -1.53}, "over_the_lowest_form_eV": {"r²SCAN": 2.28}}], "lowest_form_over_the_lowest_state_of_C_here_eV": {"r²SCAN": 0.0, "PBEsol": 0.0, "RPBE": 0.0}, "main_hops": [{"hop": 1, "between_forms": ["A", "C"], "atoms_that_move_A": [["C", 1.71]], "C_at_the_top": {"height_A": 0.45, "neighbours_A": {"Mo": [1.95, 2.04, 2.1, 2.17]}, "next_atom_beyond_those_A": 2.7, "Voronoi_volume_A3": 12.1, "Bader_charge_e": -1.32}, "top_over_its_two_ends_eV": {"r²SCAN": [1.56, 0.24]}, "top_over_the_lowest_form_eV": {"r²SCAN": 1.56}}, {"hop": 2, "between_forms": ["A", "D"], "atoms_that_move_A": [["C", 3.6]], "C_at_the_top": {"height_A": 1.08, "neighbours_A": {"Mo": [2.08, 2.12, 2.15, 2.35, 2.48]}, "next_atom_beyond_those_A": 2.68, "Voronoi_volume_A3": 11.8, "Bader_charge_e": -1.34}, "top_over_its_two_ends_eV": {"r²SCAN": [2.44, 0.89]}, "top_over_the_lowest_form_eV": {"r²SCAN": 2.44}}, {"hop": 3, "between_forms": ["F", "B"], "atoms_that_move_A": [["C", 1.52]], "C_at_the_top": {"height_A": 1.47, "neighbours_A": {"Mo": [1.97, 1.97, 2.14, 2.16, 2.26]}, "next_atom_beyond_those_A": 2.84, "Voronoi_volume_A3": 10.4, "Bader_charge_e": -1.44}, "top_over_its_two_ends_eV": {"r²SCAN": [0.18, 1.72]}, "top_over_the_lowest_form_eV": {"r²SCAN": 2.46}}, {"hop": 4, "between_forms": ["F", "E"], "atoms_that_move_A": [["C", 2.19]], "C_at_the_top": {"height_A": 2.19, "neighbours_A": {"Mo": [1.98, 1.99, 2.18, 2.24, 2.36]}, "next_atom_beyond_those_A": 2.73, "Voronoi_volume_A3": 11.0, "Bader_charge_e": -1.41}, "top_over_its_two_ends_eV": {"r²SCAN": [0.67, 0.99]}, "top_over_the_lowest_form_eV": {"r²SCAN": 2.95}}, {"hop": 5, "between_forms": ["E", "D"], "atoms_that_move_A": [["C", 2.12]], "C_at_the_top": {"height_A": 2.15, "neighbours_A": {"Mo": [1.96, 1.96]}, "next_atom_beyond_those_A": 2.31, "Voronoi_volume_A3": 11.1, "Bader_charge_e": -1.37}, "top_over_its_two_ends_eV": {"r²SCAN": [1.14, 1.56]}, "top_over_the_lowest_form_eV": {"r²SCAN": 3.11}}], "lowest_route_along_[001]": {"hops_in_a_repeat": 2, "repeat_A": {"[001]": 3.15, "[1-50]": 0.0}, "highest_hop": 1, "migration_barrier_eV": {"r²SCAN": 1.56, "PBEsol": 1.64, "RPBE": 1.41}}, "lowest_route_along_[1-50]": {"hops_in_a_repeat": 5, "repeat_A": {"[001]": 4.72, "[1-50]": 8.03}, "highest_hop": 5, "migration_barrier_eV": {"r²SCAN": 3.11, "PBEsol": 3.08, "RPBE": 2.82}}}], "result": {"in the perfect crystal": {"carried_in_r²SCAN_by": "C as an interstitial", "activation_energy_eV": {"r²SCAN": 1.32, "PBEsol": 1.33, "RPBE": 1.24}}, "along [001]": {"carried_in_r²SCAN_by": "C as an interstitial", "activation_energy_eV": {"r²SCAN": 1.56, "PBEsol": 1.64, "RPBE": 1.41}}, "along [1-50]": {"carried_in_r²SCAN_by": "C as an interstitial", "activation_energy_eV": {"r²SCAN": 3.11, "PBEsol": 3.08, "RPBE": 2.82}}, "segregation_energy_eV_negative_if_bound": {"r²SCAN": -2.65, "PBEsol": -2.66, "RPBE": -2.36}, "easiest_top_over_the_lowest_state_in_the_perfect_crystal_eV": {"r²SCAN": -1.09, "PBEsol": -1.02, "RPBE": -0.95}, "easiest_direction_less_the_perfect_crystal_eV": {"r²SCAN": 0.24, "PBEsol": 0.31, "RPBE": 0.17}, "agreement": "The methods agree on the sign. In r²SCAN, PBEsol and RPBE the activation energy is higher along the boundary. They span 0.14 eV, or 45% of the largest.", "with_the_segregation_energy_counted": {"about": "That difference plus the segregation energy is the change in the activation energy of the flux of C, while it's dilute and in equilibrium with the perfect crystal. A strongly bound one soon fills its sites, and then gains less.", "easiest_direction_less_the_perfect_crystal_eV": {"r²SCAN": -2.41, "PBEsol": -2.36, "RPBE": -2.19}, "agreement": "The methods agree on the sign. In r²SCAN, PBEsol and RPBE that flux has a lower activation energy along the boundary. They span 0.22 eV, or 9% of the largest."}, "log10_rates": {"about": "The common logarithm of (kT/h) exp(−E/kT), per second, with that activation energy as E. The prefactor is assumed, and entropies and correlation are left out, so it may be off by a few powers of ten.", "at_100_C": {"easiest direction": {"r²SCAN": -8.2, "PBEsol": -9.3, "RPBE": -6.2, "spread": 3.1}, "perfect crystal": {"r²SCAN": -4.9, "PBEsol": -5.1, "RPBE": -3.9, "spread": 1.2}}, "at_400_C": {"easiest direction": {"r²SCAN": 1.5, "PBEsol": 0.9, "RPBE": 2.6, "spread": 1.7}, "perfect crystal": {"r²SCAN": 3.3, "PBEsol": 3.2, "RPBE": 3.9, "spread": 0.7}}}}, "structures": {"of": "C as an interstitial, at the boundary, relaxed in r²SCAN", "cell_A": [[4.7262, 8.0329, 0.0], [-4.7262, 8.0329, 0.0], [0.0, 0.0, 26.3832]], "boundary_at_z_A": 13.19, "symbols": "Mo Mo Mo Mo Mo Mo Mo Mo Mo Mo Mo Mo Mo Mo Mo Mo Mo Mo Mo Mo Mo Mo Mo Mo Mo Mo Mo Mo Mo Mo Mo Mo Mo Mo Mo Mo Mo Mo Mo Mo Mo Mo Mo Mo Mo Mo Mo Mo Mo Mo Mo Mo Mo Mo Mo Mo Mo Mo Mo Mo Mo Mo Mo Mo Mo Mo Mo Mo Mo Mo Mo Mo Mo Mo Mo Mo Mo Mo Mo Mo Mo Mo Mo Mo Mo Mo Mo Mo Mo Mo Mo Mo Mo Mo Mo Mo Mo Mo Mo Mo Mo Mo Mo Mo Mo Mo Mo Mo Mo Mo Mo Mo Mo Mo Mo Mo Mo Mo Mo Mo Mo Mo Mo Mo Mo Mo C", "lowest_form_A": [[0.0, 6.82, 0.0], [1.58, 1.94, 0.0], [0.0, 3.78, 1.27], [0.0, 0.58, 1.61], [0.0, 0.58, 24.78], [0.0, 3.78, 25.11], [-1.58, 14.86, 0.0], [0.0, 9.97, 0.0], [-1.58, 11.81, 1.27], [-1.58, 8.61, 1.61], [-1.58, 8.61, 24.78], [-1.58, 11.81, 25.11], [1.58, 14.86, 0.0], [3.15, 9.97, 0.0], [1.58, 11.81, 1.27], [1.58, 8.61, 1.61], [1.58, 8.61, 24.78], [1.58, 11.81, 25.11], [1.58, 5.63, 2.19], [1.58, 2.46, 2.97], [0.0, 7.41, 3.45], [0.0, 4.35, 4.17], [0.0, 1.22, 4.73], [1.58, 6.18, 5.32], [1.58, 3.09, 5.98], [1.58, -0.0, 6.59], [0.0, 4.95, 7.2], [-0.0, 1.85, 7.84], [1.57, 6.81, 8.44], [1.58, 3.69, 9.02], [1.58, 0.62, 9.72], [-0.0, 5.58, 10.2], [-0.0, 2.39, 10.93], [1.58, 7.46, 11.57], [1.55, 4.24, 11.93], [1.55, 1.33, 13.19], [0.0, 6.16, 13.19], [1.55, 4.24, 14.45], [1.58, 7.46, 14.82], [0.0, 2.39, 15.45], [0.0, 5.58, 16.18], [1.58, 0.62, 16.66], [1.58, 3.69, 17.37], [1.58, 6.81, 17.95], [0.0, 1.85, 18.55], [0.0, 4.95, 19.19], [1.58, -0.0, 19.8], [1.58, 3.09, 20.4], [1.58, 6.18, 21.06], [0.0, 1.22, 21.65], [0.0, 4.35, 22.22], [0.0, 7.41, 22.93], [1.58, 2.46, 23.41], [1.58, 5.63, 24.2], [0.0, 13.66, 2.19], [0.0, 10.49, 2.97], [-1.58, 15.44, 3.45], [-1.57, 12.38, 4.16], [-1.58, 9.26, 4.74], [0.0, 14.21, 5.32], [0.0, 11.12, 5.98], [0.0, 8.03, 6.59], [-1.58, 12.98, 7.19], [-1.58, 9.89, 7.85], [-0.0, 14.84, 8.44], [-0.0, 11.72, 9.02], [-0.0, 8.66, 9.72], [-1.57, 13.61, 10.21], [-1.57, 10.44, 10.97], [0.0, 15.5, 11.57], [-0.0, 12.3, 11.93], [0.0, 9.26, 13.19], [-1.58, 14.16, 13.19], [0.01, 12.3, 14.46], [0.0, 15.5, 14.82], [-1.57, 10.44, 15.41], [-1.57, 13.61, 16.17], [0.0, 8.66, 16.66], [0.0, 11.72, 17.37], [0.0, 14.84, 17.94], [-1.57, 9.89, 18.53], [-1.57, 12.98, 19.19], [0.0, 8.03, 19.8], [0.0, 11.12, 20.4], [0.0, 14.21, 21.06], [-1.57, 9.26, 21.65], [-1.57, 12.38, 22.22], [-1.57, 15.44, 22.93], [0.0, 10.49, 23.41], [0.0, 13.66, 24.19], [3.15, 13.66, 2.19], [3.15, 10.49, 2.97], [1.58, 15.44, 3.45], [1.58, 12.38, 4.16], [1.58, 9.26, 4.74], [3.15, 14.21, 5.32], [3.15, 11.12, 5.98], [3.15, 8.03, 6.59], [1.57, 12.98, 7.2], [1.57, 9.89, 7.85], [3.15, 14.84, 8.44], [3.15, 11.72, 9.02], [3.14, 8.65, 9.72], [1.57, 13.61, 10.21], [1.57, 10.44, 10.97], [3.15, 15.49, 11.57], [3.18, 12.28, 11.94], [3.18, 9.37, 13.19], [1.59, 14.16, 13.19], [3.18, 12.28, 14.45], [3.16, 15.49, 14.82], [1.58, 10.44, 15.41], [1.57, 13.61, 16.17], [3.15, 8.65, 16.66], [3.15, 11.72, 17.37], [3.15, 14.84, 17.95], [1.58, 9.89, 18.53], [1.58, 12.98, 19.19], [3.15, 8.03, 19.8], [3.15, 11.12, 20.4], [3.15, 14.21, 21.06], [1.58, 9.26, 21.65], [1.58, 12.38, 22.22], [1.58, 15.44, 22.94], [3.15, 10.49, 23.41], [3.15, 13.66, 24.2], [0.0, 2.92, 13.19]], "top_of_the_easiest_route_A": [[0.0, 6.82, 0.0], [1.58, 1.94, 0.0], [0.0, 3.78, 1.27], [0.0, 0.58, 1.61], [0.0, 0.58, 24.78], [0.0, 3.78, 25.11], [-1.58, 14.86, 0.0], [0.0, 9.97, 0.0], [-1.58, 11.81, 1.27], [-1.58, 8.61, 1.61], [-1.58, 8.61, 24.78], [-1.58, 11.81, 25.11], [1.58, 14.86, 0.0], [3.15, 9.97, 0.0], [1.58, 11.81, 1.27], [1.58, 8.61, 1.61], [1.58, 8.61, 24.78], [1.58, 11.81, 25.11], [1.57, 5.62, 2.19], [1.57, 2.45, 2.97], [-0.01, 7.39, 3.45], [-0.01, 4.33, 4.16], [-0.01, 1.2, 4.73], [1.56, 6.15, 5.32], [1.56, 3.06, 5.98], [1.56, -0.04, 6.58], [-0.02, 4.91, 7.2], [-0.02, 1.81, 7.84], [1.56, 6.76, 8.43], [1.55, 3.65, 9.01], [1.56, 0.58, 9.72], [-0.04, 5.51, 10.23], [-0.01, 2.37, 10.94], [1.53, 7.37, 11.51], [1.56, 4.21, 11.93], [1.58, 1.23, 13.19], [0.02, 6.12, 13.18], [1.58, 4.31, 14.48], [1.6, 7.51, 14.78], [0.0, 2.42, 15.42], [0.06, 5.67, 16.23], [1.61, 0.65, 16.67], [1.6, 3.72, 17.39], [1.6, 6.86, 17.95], [0.02, 1.89, 18.55], [0.02, 4.99, 19.2], [1.59, 0.04, 19.81], [1.59, 3.12, 20.41], [1.59, 6.21, 21.06], [0.01, 1.25, 21.65], [0.01, 4.37, 22.22], [0.01, 7.42, 22.94], [1.58, 2.47, 23.41], [1.58, 5.64, 24.2], [-0.0, 13.66, 2.19], [-0.0, 10.48, 2.97], [-1.58, 15.43, 3.44], [-1.58, 12.36, 4.16], [-1.58, 9.23, 4.73], [-0.01, 14.19, 5.32], [-0.01, 11.09, 5.98], [-0.02, 8.0, 6.58], [-1.59, 12.94, 7.19], [-1.59, 9.85, 7.84], [-0.02, 14.79, 8.43], [-0.02, 11.68, 9.01], [-0.03, 8.6, 9.71], [-1.6, 13.55, 10.21], [-1.6, 10.39, 10.97], [-0.01, 15.43, 11.54], [-0.04, 12.24, 11.93], [0.0, 9.25, 13.18], [-1.57, 14.1, 13.18], [0.06, 12.32, 14.48], [0.02, 15.51, 14.8], [-1.55, 10.5, 15.4], [-1.56, 13.64, 16.17], [0.04, 8.72, 16.64], [0.02, 11.76, 17.38], [0.01, 14.88, 17.96], [-1.56, 9.92, 18.53], [-1.56, 13.02, 19.19], [0.02, 8.07, 19.8], [0.02, 11.15, 20.4], [0.01, 14.24, 21.07], [-1.56, 9.28, 21.65], [-1.56, 12.4, 22.22], [-1.57, 15.46, 22.94], [0.01, 10.5, 23.41], [0.0, 13.67, 24.2], [3.15, 13.66, 2.19], [3.15, 10.48, 2.97], [1.57, 15.43, 3.45], [1.57, 12.36, 4.16], [1.57, 9.23, 4.73], [3.14, 14.19, 5.32], [3.14, 11.09, 5.98], [3.13, 8.0, 6.58], [1.56, 12.94, 7.19], [1.56, 9.84, 7.84], [3.13, 14.79, 8.44], [3.13, 11.68, 9.03], [3.13, 8.6, 9.71], [1.55, 13.55, 10.22], [1.52, 10.39, 10.93], [3.13, 15.44, 11.56], [3.11, 12.16, 12.0], [3.13, 9.12, 12.96], [1.57, 14.13, 13.19], [3.2, 12.59, 14.61], [3.16, 15.59, 14.78], [1.64, 10.49, 15.35], [1.56, 13.7, 16.23], [3.18, 8.68, 16.68], [3.17, 11.76, 17.39], [3.17, 14.9, 17.96], [1.59, 9.93, 18.53], [1.59, 13.02, 19.2], [3.16, 8.07, 19.8], [3.17, 11.15, 20.41], [3.16, 14.24, 21.06], [1.59, 9.28, 21.65], [1.59, 12.4, 22.22], [1.58, 15.46, 22.94], [3.16, 10.5, 23.41], [3.16, 13.67, 24.2], [-1.03, 2.83, 13.64]]}, "run_times": ["search for forms and paths on the learned potential PET-MAD, 13 runs (126 to 129 atoms): 2 to 359 s each on 8 vCPUs (AMD EPYC, Intel Xeon).", "search for forms and paths on the learned potential PET-MAD (127 atoms): 944 s on 16 vCPUs (AMD EPYC).", "r²SCAN relaxations of forms, paths and saddles in the DFT code, 19 runs (126 to 129 atoms): 418 to 6,607 s each on 8 vCPUs (AMD EPYC, AMD EPYC 9755, Intel Xeon).", "r²SCAN single point, with a search for lower electronic states, in the DFT code, 16 runs (126 to 129 atoms): 32 to 57 s each on one H100.", "PBEsol stresses of the perfect crystal, for its lattice, in the DFT code (1 atoms): 5 s on 16 vCPUs (AMD EPYC).", "PBEsol single point, with a search for lower electronic states, in the DFT code, 8 runs (126 to 129 atoms): 22 to 30 s each on one H100.", "RPBE stresses of the perfect crystal, for its lattice, in the DFT code (1 atoms): 4 s on 16 vCPUs (AMD EPYC).", "RPBE single point, with a search for lower electronic states, in the DFT code, 8 runs (126 to 129 atoms): 18 to 34 s each on one H100.", "r²SCAN single point, with a search for lower electronic states, in the DFT code (126 atoms): 46 s on one H200.", "r²SCAN single point, with a search for lower electronic states, in the DFT code (128 atoms): 265 s on 16 vCPUs (AMD EPYC).", "PBEsol single point, with a search for lower electronic states, in the DFT code (128 atoms): 24 s on one H200.", "RPBE single point, with a search for lower electronic states, in the DFT code (128 atoms): 18 s on one H200."]}